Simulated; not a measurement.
{"formula": "Sc2At2Cl", "space_group": "C2/m", "property": "orbital make-up of the electronic states", "method": {"name": "r²SCAN+rVV10, with Löwdin's projections of the states", "program": "our DFT code", "known_error": "In our tests on 61 crystals, our DFT code and VASP agreed within 0.05 eV on a centre and 1 point on a share nine times in ten, but another choice of orbitals often changes a share by 10 to 60% of itself, and typically moves a centre by 0.1 eV, or by 0.3 for an early metal's d and 0.7 for a metal's p."}, "notes": ["Our DFT code projects the states on free atoms' orbitals, made orthogonal by Löwdin's method, and our own script averages over energy, so counts and shares are approximate.", "A shell's centre is the mean energy of the middle 80% of its filled states, over all its element's atoms, and its marks are the means around their 10% and 90% points. Its count includes its share of the bonds, so a formally empty shell has one too.", "Energies are from the valence-band top, and states are counted down to −17 eV. A shell may have gaps between its marks, so its centre is a mean and needn't be a level. Weight in a distant band can pull a mark far out, and the centre too.", "The shares of the highest filled and the lowest empty state are means over any states that are degenerate with them. Those within 0.3 eV can differ, since a flatter band nearby can outweigh that state.", "The rest of the states lies in shells that aren't named, such as most elements' outer s, or in no orbital, as between the atoms. Most metals' empty p shells aren't projected on, so their neighbours' counts and shares take in part of that weight.", "The d shell of Sc is wide enough to take in part of the neighbours' states, so its weight in the filled states can be too high.", "These states are calculated without spin–orbit coupling, which would split At 6p.", "The remaining notes are on the crystal's structure and ground state.", "Nearly all the compounds of At from which the hull is built are copies of like elements' compounds, so a missing competing phase is likelier than usual.", "Spin–orbit coupling, left out unless a result names it, is strong in At. In our r²SCAN tests it raised four astatides' formation energies by 0.2 eV per At atom, lowered KAtF₄'s by as much, and narrowed the astatides' gaps by up to 0.9 eV."], "caution": "The crystal's structure or ground state is in some doubt; see the notes after the results.", "values": {"filled_shells": {"Sc 3d": {"electrons_per_atom": 1.8, "centre_eV": -1.72, "lower_mark_eV": -5.6, "upper_mark_eV": -0.2}, "At 6p": {"electrons_per_atom": 5.3, "centre_eV": -3.35, "lower_mark_eV": -4.8, "upper_mark_eV": -2.0}, "Cl 3p": {"electrons_per_atom": 5.4, "centre_eV": -5.93, "lower_mark_eV": -6.3, "upper_mark_eV": -4.7}}, "shares_within_0.3_eV_of_the_valence_band_top_percent": {"Sc 3d": 86, "At 6p": 5, "Cl 3p": 1, "the rest": 8}, "shares_within_0.3_eV_of_the_conduction_band_bottom_percent": {"Sc 3d": 86, "At 6p": 5, "Cl 3p": 2, "the rest": 7}, "shares_of_the_highest_filled_state_percent": {"Sc 3d": 86, "At 6p": 7, "Cl 3p": 3, "the rest": 4}, "shares_of_the_lowest_empty_state_percent": {"Sc 3d": 84, "At 6p": 6, "Cl 3p": 3, "the rest": 7}}, "structure": {"cell": {"a": 17.471, "b": 3.838, "c": 10.91, "beta": 116.17}, "sites": [["Sc", "4i", 0.0534, 0, 0.2331], ["Sc", "4i", 0.41, 0, -0.0153], ["At", "4i", 0.129, 0, 0.8264], ["At", "4i", 0.3834, 0, 0.5383], ["Cl", "4i", 0.1804, 0, 0.1868]], "relaxed_in": "r²SCAN+rVV10", "starting_structure": "a guess, made by putting other elements into another crystal's structure, with its cell estimated from like compounds, by learned potentials and a fit to DFT's volumes"}, "ground_state": {"method": "r²SCAN+rVV10", "program": "our DFT code", "energy_above_hull_meV_per_atom": 9, "magnetic_order": "none"}, "notes_on_the_results": {"notes": ["The remaining notes are on the crystal's structure and ground state.", "The crystal's relaxation moved far from the starting structure.", "One compound that might be among its lowest competing phases, Sc₁₂At₂₅ (structure by analogy, space group P-1, with 74 atoms in its primitive cell), went uncalculated, so the energy above the hull may be too low.", "At its size, the gap in r²SCAN+rVV10 is typically 20 to 40% too narrow, by our tests, and can be under half the real one."]}, "run_times": {"this_property": ["Our DFT code, r²SCAN+rVV10 single point with density of states (10 atoms, 8×8×8 k-mesh, 15×15×15 k-mesh for the density of states): 4.9 min on 16 vCPUs (Intel Xeon)."]}}